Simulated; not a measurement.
{"formula": "Cs2Cu3IrF12", "space_group": "R-3m", "property": "magnetic ground state among collinear orders", "method": {"name": "r²SCAN", "program": "The DFT code, and the DFT code for spin–orbit coupling, in r²SCAN's locally collinear form", "known_error": "On insulators without a U in our tests, it told rightly whether a magnet has a net moment or is an antiferromagnet in 124 of 135, missed measured ordered moments by 0.4 μB on average, and gave an order to 9 of 22 that really have none. Its competing phases and elements may have used any of our builds. Put on one zero, their energies agreed within 0.13 meV per atom in nine of ten, but about one magnetic run in fifty ended in another state."}, "notes": ["The moments are spins alone, and a site's is that within a sphere whose radius is about 0.4 of its atom's shortest bond. That holds only a third to three quarters of a 4d or 5d ion's spin.", "A label such as F1 counts that element's sites, in the structure's order.", "The values with spin–orbit coupling rest on a further run, with no atom moved and the spins started along c. All the others leave it out.", "The magnetic orders were compared without spin–orbit coupling, which is strong on Ir, and can change which is lowest."], "caution": "Some of these results are doubtful; see the notes after them.", "structure": {"cell": {"a": 7.08, "c": 20.05}, "sites": [["Cs", "6c", 0, 0, 0.3897], ["Cu", "9d", 0.5, 0, 0.5], ["Ir", "3a", 0, 0, 0], ["F", "18h", 0.1299, 0.8701, 0.1843], ["F", "18h", 0.1335, 0.8665, 0.9471]], "relaxed_in": "r²SCAN", "starting_structure": "a guess, made by putting other elements into another crystal's structure, and relaxing or resizing it with learned potentials"}, "values": {"magnetic_order": "ferrimagnetic", "kind_of_order_is_decided_in_this_method": false, "net_moment_μB_per_formula_unit": 2.0, "magnetisation_T": 0.08, "site_moments_μB": {"Cu": [0.77, -0.74], "Ir": 0.5, "F1": [0.1, 0.01], "F2": [0.06, 0.0]}, "with_spin_orbit": {"sizes_of_spin_moments_μB": {"Cu": 0.76, "Ir": 0.02}, "net_spin_moment_μB_per_formula_unit": 0.23}, "without_it_on_the_same_k_points": {"sizes_of_spin_moments_μB": {"Cu": 0.77, "Ir": 0.5}, "net_spin_moment_μB_per_formula_unit": 2.0}, "list_of_orders": [{"order": "the ground state's order (spins opposed in 2/3 of the Cu–Cu pairs at 3.53 Å, 1/3 of the Cu–Ir pairs at 3.91 Å and 2/3 of the Cu–Cu pairs at 6.12 Å)", "energy_meV_per_magnetic_atom": -20}, {"order": "spins opposed in 2/3 of the Cu–Cu pairs at 3.53 Å, 2/3 of the Cu–Ir pairs at 3.91 Å and 2/3 of the Cu–Cu pairs at 6.12 Å", "energy_meV_per_magnetic_atom": -19.3}, {"order": "spins opposed in 2/3 of the Cu–Cu pairs at 3.53 Å, 1/3 of the Cu–Ir pairs at 3.91 Å and 1/3 of the Cu–Cu pairs at 6.12 Å", "energy_meV_per_magnetic_atom": -18.3}, {"order": "parallel spins", "energy_meV_per_magnetic_atom": 0}, {"order": "Cu opposed to Ir (spins opposed in none of the Cu–Cu pairs at 3.53 Å, all of the Cu–Ir pairs at 3.91 Å and none of the Cu–Cu pairs at 6.12 Å)", "energy_meV_per_magnetic_atom": 10.2}]}, "ground_state": {"method": "r²SCAN", "program": "The DFT code, and the DFT code for spin–orbit coupling, in r²SCAN's locally collinear form", "energy_above_hull_meV_per_atom": 0}, "notes_on_the_results": {"notes": ["By their coarse meshes of k-points, the list's energies can be several meV off.", "The magnetic order is undecided, since the states that were compared may fill their orbitals differently. The values are for the one that ends lowest. Spins are opposed in 2/3 of the Cu–Cu pairs at 3.54 Å and in 1/3 of the Cu–Ir pairs at 3.92 Å.", "This is the lowest state found from ten collinear starts. The list's distances and energies, per Cu or Ir atom, are from rougher runs with fewer k-points, on the structure relaxed from parallel spins. With the two compared states relaxed and with the full k-points, this state lies 26 meV per Cu or Ir atom below parallel spins. The list leaves out further states, from −13.3 up.", "This order drops a symmetry axis through the Ir ions, whose partly filled d level can then take a filling of its orbitals that parallel spins may have missed. So its difference from parallel spins may not be a coupling of the spins, and the order is in doubt.", "In its magnetic order, a distortion strains the crystal by up to 0.8% and shifts atoms by up to 0.06 Å, which is averaged out in the structure that is given. Before that averaging, Ir has 6 F (4 at 1.93 and 2 at 1.99 Å).", "Without a U, the gap in r²SCAN of a compound with moments on an open d shell can be several times too narrow.", "The two runs' gaps are 0.69 eV with the coupling and 0.46 eV without it, and the gap that is given adds that change to the ground state's own. With the coupling, single spins ended up to 65° from their starting order and axis, so its changes include that.", "With spin–orbit coupling, Ir's spin density can point many ways within each atom, and r²SCAN has no unique form for that. The run with it takes the locally collinear form, which follows the spin's direction at each point. The gap and Ir's spin can depend strongly on that choice, and on the code. The projected form, which is the DFT code's default and takes only the spin along one axis, tends to give narrower gaps, and the multicollinear form wider ones. None is known to be the most accurate.", "The integral of the spin density's size, whatever its direction, is 3.99 μB per formula unit with the coupling and 4.00 without it."]}}